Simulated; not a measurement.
{"formula": "Cs2Li2TiS4", "space_group": "P4_2/mcm", "property": "effective masses", "method": {"name": "r²SCAN+rVV10 without spin–orbit coupling or phonons, as the bare bands' conductivity masses, averaged over each edge's carriers at 300 K", "program": "The DFT code and BoltzTraP2 26.3.1", "known_error": "In our tests against HSE06 with spin–orbit coupling, r²SCAN's mean masses were 8% off for the electrons of 12 semiconductors and 13% off for the holes of nine, which were mostly too light."}, "notes": ["A carrier's mass is the harmonic mean over directions.", "The distance to the next band is the least at one k-point, among the states within 0.1 eV of the edge.", "The remaining notes are on the crystal's structure and ground state.", "The gap in r²SCAN+rVV10 is typically 20 to 30% too narrow, by our tests."], "values": {"electron_mass_mₑ": 1.7, "electron_masses_by_direction_mₑ": {"in the ab plane": 1.4, "along c": 3.4}, "electron_density_of_states_mass_mₑ": 1.8, "effective_density_of_conduction_states_at_300_K_per_cm3": 5.9e+19, "conduction_bottom_at": "Γ", "distance_to_the_next_conduction_band_eV": 0.0, "hole_mass_mₑ": 1.5, "hole_masses_by_direction_mₑ": {"in the ab plane": 1.6, "along c": 1.3}, "hole_density_of_states_mass_mₑ": 2.3, "effective_density_of_valence_states_at_300_K_per_cm3": 8.8e+19, "valence_top_at": "X", "distance_to_the_next_valence_band_eV": 0.14}, "structure": {"cell": {"a": 5.978, "c": 13.423}, "sites": [["Cs", "4i", 0.27, 0.27, 0], ["Li", "4e", 0, 0.5, 0.25], ["Ti", "2b", 0, 0, 0.25], ["S", "8o", 0.222, 0.222, 0.3435]], "relaxed_in": "r²SCAN+rVV10", "starting_structure": "a guess, made by putting other elements into another crystal's structure, and relaxing or resizing it with learned potentials"}, "ground_state": {"method": "r²SCAN+rVV10", "program": "dft", "energy_above_hull_meV_per_atom": 0, "magnetic_order": "none"}, "run_times": {"this_property": ["r²SCAN+rVV10 single point with band energies, 6 runs (18 atoms, 18 k-points): from 6 s (bands at 18 k-points) to 30 s (bands at 320 k-points) on 16 vCPUs, summing to 1.9 min.", "BoltzTraP2, band interpolation and Boltzmann transport (18 atoms, 10 bands, 407 irreducible k-points): 8 s on 4 vCPUs (AMD EPYC).", "Together these used 32 vCPU-minutes."]}}